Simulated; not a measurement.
{"property": "how strain changes a point defect's energies", "host": "bixbyite In2O3", "formula": "In2O3", "defect": "Zn on a site of In paired with a vacancy of O", "symbol": "Zn_In–v_O", "method": "Plane-wave PAW DFT, in a supercell of 160 sites with one k-point away from Γ, Gaussian smearing of 0.01 eV and no symmetry, at 0 K and without vibrations, dispersion or spin–orbit coupling. Each charge starts from its own lowest site, structure and spin, which a search of many sites, rebonded shapes and random moves had found in r²SCAN and HSE06, without strain and with an older build. HSE06 relaxed the atoms to 0.005 eV/Å without strain, and to 0.01 at each strain of the series. DD-r²SCAN and r²SCAN each moved the atoms again, without strain. Each method has its own lattice and elastic constants, and its cutoff's middle is 510 eV in HSE06, 570 eV in DD-r²SCAN and 570 eV in r²SCAN. DD-r²SCAN is a dielectric-dependent global hybrid on r²SCAN, whose 23.2% of exact exchange is the inverse of r²SCAN's optical permittivity. Each relaxed cell was searched for lower electronic states. A strained one starts from the unstrained structure and magnetic order, so another form may come lower under strain. Dipoles come from the stress less the perfect supercell's, averaged over the defect's own symmetry. Charged formation energies have Kumagai and Oba's correction, with r²SCAN's static permittivity and its slope in the strain. Their dipoles take the band edge's own slope, in place of the program's estimated offset.", "known_error": "Against measurements, and as a share of their mean size, HSE06 missed the volumes of 12 dopants in Si, Ge, GaAs and diamond by 20% on average, the pressure shifts of 16 levels in Si, Ge, GaAs and InP by 19%, and the traceless dipoles of 6 defects in Si and diamond by 26%, with every clear sign right. Most of those levels' shifts are largely the band's own. No other host was checked, and so no oxide or nitride.", "definitions": "Strain and stress are positive in tension. The conventional cell's a lies along x and its b in the plane of x and y, and tensors are listed as xx, yy, zz, yz, xz and xy. The elastic dipole is minus the formation energy's slope in the strain, with the atoms' chemical potentials fixed. The relaxation volume is that energy's slope in the pressure, where 1 Å³ is 6.24 meV/GPa. It's the crystal's change of volume at a fixed number of sites. An atom's listed neighbours are only its nearest, and may leave out bonds that are over about a tenth longer. So these volumes and the series leave out the new site that a vacancy's atom may take elsewhere, which its formation volume and enthalpy would include. A charged defect's values depend on where its electrons go, and have the Fermi level tied to the valence band's top unless they name the conduction band. Where a strain splits either edge, dipoles and slopes take its mean, while the series takes the highest valence state and the lowest conduction one. Under biaxial strain the crystal is a film on the named plane with a free face, and under uniaxial stress a bar along the named direction with free sides, both by linear elasticity. Slopes are for the printed orientation under each equivalent plane or direction. The series takes at each sign the one that lowers the energy most, as if the defect could turn. The values hold only for the printed form and its copies under the host's symmetry. Any form on an unlike site or along an unlike bond wasn't strained, though it can lie close in energy and have slopes of the other sign.", "notes": [], "host_crystal": {"space_group": "Ia-3", "a_b_c_Å": {"HSE06": [10.139, 10.139, 10.139], "DD-r²SCAN": [10.079, 10.079, 10.079], "r²SCAN": [10.157, 10.157, 10.157]}, "volume_per_atom_Å3": {"HSE06": 13.03, "DD-r²SCAN": 12.8, "r²SCAN": 13.1}, "bulk_modulus_GPa": {"HSE06": 171, "DD-r²SCAN": 186, "r²SCAN": 169}, "elastic_constants_in_HSE06_GPa": {"C11": 260, "C12": 127, "C44": 67}, "band_gap_eV": {"HSE06": 2.64, "DD-r²SCAN": 3.67, "r²SCAN": 1.67}, "gap_under_pressure_meV_per_GPa": {"HSE06": 37.1, "DD-r²SCAN": 35.6, "r²SCAN": 33.7}, "dipole_to_add_per_unit_charge_for_the_conduction_band_in_HSE06_eV": [6.3, 6.3, 6.3, 0.0, 0.0, 0.0]}, "states": [{"charge": 1, "net_spin_μB": 0, "structure_in_HSE06": {"point_group_within_0.1_Å": "1", "in_words": "One Zn has 5 O at 2.02 to 2.18 Å, and lies 0.24 Å from a site of In, which in the perfect crystal has 6 neighbours at a mean 2.19 Å. A site of O, which in the perfect crystal has 4 neighbours at a mean 2.18 Å, is empty, with 3 In at 2.34 to 2.47 Å and 1 Zn at 2.37 Å from its middle.", "nearest_atoms_Å": ["Zn -0.53 0.85 -0.62", "O -1.27 -0.82 -1.47", "O -1.87 1.95 -1.72", "O 0.93 1.63 0.65", "O 0.91 1.48 -2.10", "O -1.79 1.45 1.06", "In 1.83 0.40 2.12", "In -0.48 -2.33 2.19", "In 2.29 -2.35 -0.25"]}, "Bader_charges_and_volumes_in_HSE06": "Zn +1.33 e and 11.5 Å³; the perfect host's In +1.97 e and 12.1 Å³; the perfect host's O -1.32 e and 13.6 Å³", "elastic_dipole_eV": {"HSE06": [-1.4, -1.7, -2.0, -1.3, -2.4, -0.8], "DD-r²SCAN": [-1.8, -2.1, -2.4, -1.2, -2.6, -0.8], "r²SCAN": [-1.8, -2.1, -2.4, -1.2, -2.4, -0.7]}, "relaxation_volume_Å3": {"HSE06": -1.6, "DD-r²SCAN": -1.8, "r²SCAN": -2.0}, "relaxation_volume_with_the_Fermi_level_at_the_conduction_band_Å3": {"HSE06": 4.4, "DD-r²SCAN": 3.9, "r²SCAN": 3.4}, "slopes_of_the_formation_energy": {"meV_per_%_of_biaxial_strain": {"(0 0 1)": {"HSE06": 11, "DD-r²SCAN": 15, "r²SCAN": 16}, "(0 1 0)": {"HSE06": 17, "DD-r²SCAN": 21, "r²SCAN": 20}, "(1 0 0)": {"HSE06": 23, "DD-r²SCAN": 27, "r²SCAN": 27}}, "meV_per_%_of_strain_under_uniaxial_stress": {"[1 1 0]": {"HSE06": 15, "DD-r²SCAN": 15, "r²SCAN": 15}, "[1 -1 0]": {"HSE06": -7, "DD-r²SCAN": -5, "r²SCAN": -4}, "[1 0 -1]": {"HSE06": -27, "DD-r²SCAN": -27, "r²SCAN": -25}, "[1 0 1]": {"HSE06": 38, "DD-r²SCAN": 42, "r²SCAN": 38}, "[0 1 -1]": {"HSE06": -10, "DD-r²SCAN": -7, "r²SCAN": -6}, "[0 1 1]": {"HSE06": 26, "DD-r²SCAN": 25, "r²SCAN": 25}}}}], "agreement_of_the_methods": "Each of the defect's volumes and slopes has 3 methods. Of the 10 that aren't close to zero, they agree on every sign, and their range is a median 16% of the largest size.", "series_in_HSE06": {"hydrostatic_pressure": {"volume_change_%": [-1.5, 0.0, 1.5], "pressure_GPa": [2.66, 0.0, -2.47], "band_gap_eV": [2.734, 2.637, 2.543], "charge_+1": {"change_in_formation_energy_meV": [-32, 0, 20], "the_same_at_the_conduction_band_meV": [65, 0, -74], "mean_distance_from_Zn_to_its_5_nearest_O_Å": [2.085, 2.098, 2.111], "mean_distance_from_an_empty_site_of_O_to_its_neighbours_Å": [2.373, 2.391, 2.409]}}, "biaxial_strain_on_(0 0 1)_unless_another_is_named": {"strain_%": [-2.0, -1.0, 0.0, 1.0, 2.0], "stress_GPa": [-5.54, -2.7, 0.0, 2.56, 4.99], "volume_change_per_unit_strain": 1.02, "band_gap_eV": [2.72, 2.685, 2.637, 2.558, 2.467], "rise_of_the_valence_top_beyond_its_mean_slope_meV": [38, 15, 0, 13, 33], "charge_+1": {"plane": ["(1 0 0)", "(1 0 0)", null, "(0 0 1)", "(0 0 1)"], "change_in_formation_energy_meV": [-48, -18, 0, 15, 19], "the_same_at_the_conduction_band_meV": [34, 30, 0, -65, -152], "mean_distance_from_Zn_to_its_5_nearest_O_Å": [2.083, 2.09, 2.098, 2.108, 2.118], "mean_distance_from_an_empty_site_of_O_to_its_neighbours_Å": [2.363, 2.377, 2.391, 2.406, 2.421]}}, "uniaxial_stress_along_[1 1 0]_unless_another_is_named": {"strain_%": [-1.0, 0.0, 1.0], "stress_GPa": [-1.81, 0.0, 1.74], "volume_change_per_unit_strain": 0.35, "band_gap_eV": [2.654, 2.637, 2.612], "rise_of_the_valence_top_beyond_its_mean_slope_meV": [5, 0, 3], "charge_+1": {"direction": ["[1 0 1]", null, "[1 0 -1]"], "change_in_formation_energy_meV": [-38, 0, -27], "the_same_at_the_conduction_band_meV": [-22, 0, -52], "mean_distance_from_Zn_to_its_5_nearest_O_Å": [2.097, 2.098, 2.102], "mean_distance_from_an_empty_site_of_O_to_its_neighbours_Å": [2.385, 2.391, 2.391]}}}, "run_times": ["HSE06 relaxation and search for lower states of the perfect supercell, in the DFT code (160 atoms): 33 s on one H200.", "HSE06 relaxation and search for lower states, in the DFT code (159 atoms): 32 s on one H100.", "HSE06 relaxations and searches for lower states under strain of the perfect supercell, in the DFT code (160 atoms): 53 s on one H100.", "HSE06 relaxations and searches for lower states under strain of the perfect supercell, in the DFT code, 4 runs (160 atoms): 63 to 116 s each on one H200.", "HSE06 relaxations and searches for lower states under strain, in the DFT code (159 atoms): 213 s on one H100.", "DD-r²SCAN relaxation and search for lower states of the perfect supercell, in the DFT code (160 atoms): 50 s on one H100.", "DD-r²SCAN relaxation and search for lower states, in the DFT code (159 atoms): 44 s on one H100.", "r²SCAN relaxation and search for lower states of the perfect supercell, in the DFT code (160 atoms): 91 s on 16 vCPUs (AMD EPYC).", "r²SCAN relaxation and search for lower states, in the DFT code (159 atoms): 149 s on 16 vCPUs (AMD EPYC 9755)."]}